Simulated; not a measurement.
{"property": "local vibrational modes of a defect", "host": "cubic BN", "formula": "BN", "defect": "Si on a site of B paired with a vacancy of B", "symbol": "Si_B–v_B", "charge": "-1", "space_group_of_the_host": "F-43m", "series": ["Local modes of Si on a site of B paired with another defect, in cubic BN", "Local modes of Si_B–v_B in cubic BN, by charge", "Local modes of Si_B–v_B(-1) across hosts"], "method": "Every value is calculated by DFT, and not measured, in the plane-wave PAW program VASP 6.6.1, and is in the meta-GGA r²SCAN unless it's under another method's name. The cell has 96 sites, on the lattice of r²SCAN in our DFT code, with one mean-value k-point, a cutoff of 500 eV and the PAW files B_GW, N_GW_new and Si. Its charge has a uniform background, and its forces no correction for that. Each run began with a rough one in PBEsol, from neutral atoms, whose mismatch in charge can set off a BRMIX warning there. The form and spin that it starts from were the lowest at this charge in HSE06, in a search of many sites, shapes and spins in our DFT code, on an earlier build, in which this charge is stable for some Fermi levels. That leaves out states whose carrier spreads into the host's bands. Such a search misses a lower form in about 4% of cases. r²SCAN relaxed that start, and moved the light atom (Si#1) by ±0.02 Å along three axes. The other force constants began as the perfect supercell's in r²SCAN, with guessed springs for new bonds. Those that a local mode needs were then calculated, by further moves along it, until at least 95% of it lay along calculated moves. That analysis is by our own code. To compare methods, the screened hybrid HSE06 and the GGAs PBEsol and RPBE were each set to relax the defect in that cell, and to move one light atom there along its stiffest axis. As a check, r²SCAN did the same in a larger cell, of 216 sites. All keep that one lattice. Each method's own would change its values. There is no dispersion term, spin–orbit coupling, temperature or zero-point expansion of the lattice.", "lab_check": "For modes of heavier atoms, r²SCAN passed a check against 45 measured lines in semiconductors, with none in an oxide. It found no mode for one. Its harmonic values of the rest were 2.0% off on average and 9% at worst, and its changes between defects in one host were 8% off, with the right sign in 269 of the 270 that were over 3%. HSE06 was about 2% off, and PBEsol and RPBE 3 to 4% too low. Over both H and heavier atoms, 45 isotope shifts were 4.6% off. Most of the measured lines were read in abstracts, reviews and tables, and no mode in a gap of the host's bands was among them.", "known_error": "In 95 defects in oxides, nitrides and other crystals with wide gaps, a cell of about twice this size changed local modes by 0.5% on average and 2.6% at most, but for one that relaxed otherwise. A 2×2×2 k-mesh changed those of about 120 defects by 0.2% on average and 3% at most. Harder PAW files at 950 eV changed 115 defects' modes by 0.5% on average and 7% at most. Moving every atom changed three defects' by at most 0.2%. A mode near a band's edge can count as local in one cell and not in another, and one can be missed if it's weakly localised, above all in a gap, or if it lies mostly on a displaced neighbour. Under 1,000 cm⁻¹ HSE06's values, which come from its forces, are now and then rough. ", "definitions": "A local mode here lies outside the perfect crystal's phonon bands (over 1% above their top, or in a gap and 2.5% clear of them), and has at least 30% of its kinetic energy on the light atoms and their neighbours. The defect's other atoms may have modes of their own, which are given apart, and only where they were calculated and lie over 2% above the bands. The point group is that of the atoms within about 3 Å of the defect, to 0.05 Å. Modes that it makes degenerate are given as one, at their mean, since the cell's shape and its k-points can split them, and can lower the point group too. Wavenumbers are harmonic unless they're called anharmonic, and are for each element's commonest isotope. Whether a mode shows in infrared absorption or Raman scattering isn't calculated. A light atom's force constants and own wavenumbers are with every other atom held, along its three principal axes, and aren't lines of a spectrum. Its quartiles are those of the wavenumbers among which its kinetic energy along that axis is shared once all atoms move. Inside the host's bands these are rough, since they rest mostly on the perfect crystal's force constants, and are no sharp lines. A small v is a vacancy.", "notes": ["In r²SCAN an empty level lies only 0.21 eV above a filled one of the same spin, which can soften its modes too much.", "HSE06 has no values, as by our test it relaxed to another structure, or put the unpaired electrons elsewhere."], "structure_in_r²SCAN": {"shape": "One Si lies on a 4-fold site of B, with 4 N at 1.61 to 1.72 Å. A 4-fold site of B is empty, 2.46 Å from the Si.", "point_group": "Cs", "atoms_Å": {"Si#1": "0.000 0.000 0.000", "N#2": "0.857 0.862 1.060", "N#3": "0.901 -1.031 -0.990", "N#4": "-1.020 0.917 -0.993", "N#5": "-1.027 -1.026 0.932", "N#6": "0.765 2.740 -1.015", "N#7": "2.697 2.742 0.959"}, "largest_force_left_eV/Å": 0.008}, "electrons_in_r²SCAN": {"net_spin_μB": 1, "moments_in_the_atoms'_spheres_μB": {"N#6": 0.31, "N#7": 0.25}, "least_gap_within_one_spin_at_the_k_point_eV": 0.21, "energies_of_other_net_spins_above_it_unrelaxed_eV": {"3 μB": 4.33}}, "top_of_the_host's_phonon_bands_in_r²SCAN": "1312 cm⁻¹, from the force constants of a perfect cell of 216 sites. Those lack the long-range field of the longest longitudinal optical waves, which may lie higher, or in a gap. Without that field a gap among the optical bands can also close, and a mode in it then isn't listed.", "local_modes": "In r²SCAN none was found about Si#1, whose motion is shared among the host's own modes, or only weakly localised.", "light_atoms_in_r²SCAN": [{"atom": "Si#1", "neighbours_Å": {"N#2": 1.612, "N#3": 1.69, "N#4": 1.694, "N#5": 1.725}, "principal_axes": [{"axis": "0.39 0.45 0.80", "force_constant_eV/Å²": 60.4, "own_wavenumber_cm⁻¹": 766, "quartiles_cm⁻¹": [390, 540, 1070]}, {"axis": "-0.71 0.70 -0.05", "force_constant_eV/Å²": 47.0, "own_wavenumber_cm⁻¹": 676, "quartiles_cm⁻¹": [390, 550, 860]}, {"axis": "0.59 0.55 -0.59", "force_constant_eV/Å²": 36.6, "own_wavenumber_cm⁻¹": 596, "quartiles_cm⁻¹": [350, 390, 640]}]}], "own_wavenumber_of_Si#1_along_its_stiffest_axis": {"by_method_cm⁻¹": {"r²SCAN": 766, "PBEsol": 745, "RPBE": 750, "r²SCAN in the larger cell": 763}, "methods'_range_as_%_of_their_mean": 2.9}, "bonds_by_method_Å": {"Si#1–N#2": {"r²SCAN": 1.612, "PBEsol": 1.623, "RPBE": 1.621, "r²SCAN in the larger cell": 1.617}}, "host_crystal": {"primitive_cell_Å": ["1.8049 -1.8049 0.0000", "-1.8049 0.0000 -1.8049", "1.8049 1.8049 0.0000"], "supercell_matrices": {"96 sites": [[2, -2, 0], [4, 3, 3], [-2, 1, 3]]}}, "run_times": ["r²SCAN relaxation, force constants and local modes, in VASP, in the small cell (95 atoms): 1,222 s on 16 vCPUs (AMD EPYC).", "HSE06 relaxation and displacements, in VASP, in the small cell (95 atoms): 3,144 s on 32 vCPUs (Intel Xeon).", "PBEsol relaxation and displacements, in VASP, in the small cell (95 atoms): 295 s on 16 vCPUs (AMD EPYC).", "RPBE relaxation and displacements, in VASP, in the small cell (95 atoms): 606 s on 16 vCPUs (AMD EPYC).", "r²SCAN relaxation and displacements, in VASP, in the main cell (215 atoms): 8,459 s on 16 vCPUs (AMD EPYC).", "r²SCAN single point at another spin, in VASP, in the small cell (95 atoms): 133 s on 16 vCPUs (AMD EPYC)."]}